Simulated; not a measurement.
{"formula": "Y5Ga6", "space_group": "Cmmm", "property": "plasma frequency and Fermi velocity", "method": {"name": "r²SCAN", "program": "The DFT code and BoltzTraP2 26.3.1", "known_error": "In our tests on 28 metals, its plasma frequencies missed the measured ones by 13% in the median and were mostly too high, most of all in the magnets Fe and FeSn, at 1.7 and 2.6 times the measured."}, "notes": ["BoltzTraP2 interpolated the bands from 468 irreducible k-points. The sums over the Fermi surface are at 300 K, without spin–orbit coupling. The plasma frequency is Drude's, unscreened. All electrons are taken to have one mean free path λ, which isn't calculated. Correlations that make electrons heavier are left out.", "These are the figures of the magnetic order that is given, and can change much with that order."], "caution": "The crystal's structure or ground state is in some doubt; see the notes after the results.", "values": {"plasma_frequency_eV": 2.76, "rms_fermi_velocity_1e5_m_per_s": 3.74, "resistivity_times_mean_free_path_1e-16_ohm_m2": 25.5, "lowest_plasma_frequency_eV": 1.72, "highest_plasma_frequency_eV": 3.45, "resistivity_times_mean_free_path_along_best_axis_1e-16_ohm_m2": 16.3, "resistivity_times_mean_free_path_along_worst_axis_1e-16_ohm_m2": 58.2, "spin_polarisation_of_current_percent": 13}, "structure": {"cell": {"a": 4.097, "b": 29.057, "c": 4.269}, "sites": [["Y", "2a", 0, 0, 0], ["Y", "4i", 0, 0.3843, 0], ["Y", "4j", 0, 0.1977, 0.5], ["Ga", "4i", 0, 0.2774, 0], ["Ga", "4j", 0, 0.0903, 0.5], ["Ga", "4j", 0, 0.4585, 0.5]], "relaxed_in": "r²SCAN", "starting_structure": "a guess, made by putting other elements into another crystal's structure, and relaxing or resizing it with learned potentials"}, "ground_state": {"method": "r²SCAN", "program": "dft", "energy_above_hull_meV_per_atom": 2, "magnetic_order": "ferromagnetic", "kind_of_order_is_decided_in_this_method": false}, "notes_on_the_results": {"notes": ["The plasma frequency is 3.45 eV along a, 2.84 along c and 1.72 along b, with a root mean square of 2.76.", "The resistivity times λ is 16.3 × 10⁻¹⁶ Ω m² along a, 25.5 along c and 58.2 along b, with a harmonic mean of 25.5.", "The mean plasma frequency is 2.08 eV for the majority spin and 1.82 eV for the minority spin, which add in squares. In these sums the two spins have 0.33 and 0.15 states per eV and atom, with root-mean-square velocities of 3.40 and 4.38 × 10⁵ m/s. With one relaxation time, the current's spin polarisation is 13%, in favour of the majority spin.", "The remaining notes are on the crystal's structure and ground state.", "The magnetic order is undecided, since a rougher run with opposed spins, which are slight within the atomic spheres, ended near or below parallel spins and wasn't followed up. DFT often gives a metal weak moments that the real one lacks, so this one's may not be real."]}, "run_times": {"this_property": ["r²SCAN single point with band energies, 5 runs (11 atoms, 480 k-points, spin-polarised): from 36 s (bands at 85 k-points) to 56 s (bands at 320 k-points) on 16 vCPUs (AMD EPYC), summing to 4.0 min.", "BoltzTraP2, band interpolation and Boltzmann transport, 3 runs (11 atoms, 17 bands): from 4 s (85 irreducible k-points) to 5 s (468 irreducible k-points) on 4 vCPUs (AMD EPYC), summing to 14 s.", "Together these used 64 vCPU-minutes."]}}